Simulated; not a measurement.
{"formula": "La4AgIn", "space_group": "P2_1/m", "property": "magnetic ground state among collinear orders", "method": {"name": "r²SCAN", "program": "dft", "known_error": "On metals with no moment on V to Ni or in an f shell in our tests, it told rightly whether a magnet has a net moment or is an antiferromagnet in 4 of 7, gave moments to 7 of 18 that have no magnetic order, and made weak magnets' moments several times too large. Its competing phases and elements may have used any of our builds. Put on one zero, their energies agreed within 0.13 meV per atom in nine of ten, but about one magnetic run in fifty ended in another state."}, "notes": ["The moments are spins alone, and a site's is that within a sphere whose radius is about 0.4 of its atom's shortest bond.", "A label such as La1 counts that element's sites, in the structure's order.", "The polarisation is averaged over about 0.1 eV."], "caution": "Some of these results are doubtful; see the notes after them.", "structure": {"cell": {"a": 5.696, "b": 7.356, "c": 9.316, "beta": 98.72}, "sites": [["La", "2e", 0.1751, 0.25, 0.0505], ["La", "2e", 0.7872, 0.25, 0.6217], ["La", "4f", 0.3142, 0.5225, 0.7205], ["Ag", "2e", 0.6572, 0.25, 0.9465], ["In", "2e", 0.2263, 0.25, 0.4129]], "relaxed_in": "r²SCAN", "starting_structure": "a guess, made by putting other elements into a known structure and scaling its cell"}, "values": {"magnetic_order": "ferromagnetic", "kind_of_order_is_decided_in_this_method": true, "net_moment_μB_per_formula_unit": 0.18, "magnetisation_T": 0.011, "site_moments_μB": {"La1": -0.03, "La2": 0.03, "La3": 0.1}, "spin_polarisation_at_fermi_level_percent": 3, "list_of_orders": [{"order": "parallel spins", "energy_meV_per_magnetic_atom": 0}, {"order": "no moments", "energy_meV_per_magnetic_atom": 9.6}]}, "ground_state": {"method": "r²SCAN", "program": "dft", "energy_above_hull_meV_per_atom": 35}, "notes_on_the_results": {"notes": ["By their coarse meshes of k-points, the list's energies can be several meV off.", "DFT often gives a metal weak moments that the real one lacks, so this one's may not be real.", "This is the lowest state found from eight collinear starts. The list's distances and energies, per magnetic atom, are from rougher runs with fewer k-points, on the structure relaxed from parallel spins. With the two compared states relaxed and with the full k-points, the best other state lies 8.7 meV per magnetic atom higher. The atoms that count as magnetic here are half of the La."]}}